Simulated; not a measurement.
{"formula": "Rh2IrO6", "space_group": "P4_2/mnm", "property": "orbital make-up of the electronic states", "method": {"name": "r²SCAN, with Löwdin's projections of the states", "program": "our DFT code", "known_error": "In our tests on 61 crystals, our DFT code and VASP agreed within 0.05 eV on a centre and 1 point on a share nine times in ten, but another choice of orbitals often changes a share by 10 to 60% of itself, and typically moves a centre by 0.1 eV, or by 0.3 for an early metal's d and 0.7 for a metal's p."}, "notes": ["Our DFT code projects the states on free atoms' orbitals, made orthogonal by Löwdin's method, and our own script averages over energy, so counts and shares are approximate.", "A shell's centre is the mean energy of the middle 80% of its filled states, over all its element's atoms, and its marks are the means around their 10% and 90% points. Its count includes its share of the bonds, so a formally empty shell has one too.", "What a shell has below the lowest energy that is counted, as in the 2s bands of N, O and F, is left out, so its count can be short.", "Energies are from the Fermi level, and states are counted down to −12 eV. A shell may have gaps between its marks, so its centre is a mean and needn't be a level. Weight in a distant band can pull a mark far out, and the centre too.", "Densities of states are of both spins, and are converged to about 5%, except beside narrow peaks and in dips. Those at the Fermi level are averaged over about 0.1 eV, so beside a steep edge they take in its tail.", "The rest of the states lies in shells that aren't named, such as most elements' outer s, or in no orbital, as between the atoms. Most metals' empty p shells aren't projected on, so their neighbours' counts and shares take in part of that weight.", "These states are calculated without spin–orbit coupling, which would split Ir 5d.", "The remaining notes are on the crystal's structure and ground state.", "Without a U, r²SCAN can turn an insulating oxide or halide with moments into a metal.", "r²SCAN can give a metal moments that are too large, or that the real one lacks, and can choose the wrong order."], "caution": "The crystal's structure or ground state is in some doubt; see the notes after the results.", "values": {"filled_shells": {"Rh 4d": {"electrons_per_atom": 7.0, "centre_eV": -3.48, "lower_mark_eV": -7.6, "upper_mark_eV": -0.9}, "Ir 5d": {"electrons_per_atom": 6.5, "centre_eV": -4.3, "lower_mark_eV": -8.0, "upper_mark_eV": -0.9}, "O 2p": {"electrons_per_atom": 4.8, "centre_eV": -4.98, "lower_mark_eV": -7.9, "upper_mark_eV": -1.5}}, "states_at_the_fermi_level_per_eV_per_atom": 0.44, "mean_states_per_eV_per_atom_in_ranges_from_the_fermi_level": {"−1.5 to 0 eV": 0.53, "−0.3 to 0 eV": 0.42, "0 to 0.3 eV": 0.56, "0 to 1.5 eV": 0.3}, "shares_at_the_fermi_level_percent": {"O 2p": 46, "Rh 4d": 28, "Ir 5d": 24, "the rest": 2}, "states_at_the_fermi_level_per_eV_per_atom_of_its_element": {"Rh 4d": 0.55, "Ir 5d": 0.96, "O 2p": 0.31}}, "structure": {"cell": {"a": 4.491, "c": 9.331}, "sites": [["Rh", "4e", 0, 0, 0.3334], ["Ir", "2a", 0, 0, 0], ["O", "4f", 0.3034, 0.3034, 0], ["O", "8j", 0.3087, 0.3087, 0.3343]], "relaxed_in": "r²SCAN", "starting_structure": "a guess, made by putting other elements into another crystal's structure, and relaxing or resizing it with learned potentials"}, "ground_state": {"method": "r²SCAN", "program": "our DFT code", "energy_above_hull_meV_per_atom": 0, "magnetic_order": "ferromagnetic", "kind_of_order_is_decided_in_this_method": false}, "notes_on_the_results": {"notes": ["Within 1.5 eV of the Fermi level the density of states, per eV and atom and averaged over about 0.1 eV, is highest (0.95) at the lower end of that range. Within 1.5 eV of the Fermi level it is lowest (0.059) at +0.90 eV.", "The remaining notes are on the crystal's structure and ground state.", "The magnetic order is undecided, since the lowest states are too close to rank with confidence.", "The moments vanish in a run with spin–orbit coupling, so the magnetic order that is given may exist only without it."]}, "run_times": {"this_property": ["Our DFT code, r²SCAN single point with density of states (18 atoms, 256 k-points, 1,575-point k-mesh for the density of states, spin-polarised): 42 s on 16 vCPUs (AMD EPYC)."]}}